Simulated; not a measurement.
{"formula": "La3B4", "space_group": "Immm", "property": "Bader charges", "method": {"name": "r²SCAN, with Bader's analysis of the density", "program": "our DFT code", "known_error": "In our tests on over 100 crystals, our DFT code's and VASP's mean charges of an element differed by 0.01 e in the median, and by about 0.3 e at most, in perchlorates, where our DFT code's match a calculation with all the electrons."}, "notes": ["Sites are numbered by element in the order of the structure's list, and are given only where an element's atoms differ by 0.05 e or more.", "A Bader charge is not an oxidation state: in a salt it's usually smaller, and in an alloy it also counts how the atoms share the space.", "Our own script averages the atoms' charges, and gives any maximum of the density on a bond between two like atoms of a non-metal or metalloid to those atoms.", "Electrons between the atoms, as in an electride, count as an atom's unless the density has a maximum there."], "caution": "The crystal's structure or ground state is in some doubt; see the notes after the results.", "values": {"mean_charges_e": {"La": 1.02, "B": -0.76}, "charges_of_unlike_sites_e": {"La1": 1.38, "La2": 0.83}, "mean_basin_volumes_Å3": {"La": 28.1, "B": 13.4}}, "structure": {"cell": {"a": 3.179, "b": 3.896, "c": 22.251}, "sites": [["La", "2a", 0, 0, 0], ["La", "4j", 0.5, 0, 0.1659], ["B", "4i", 0, 0, 0.4224], ["B", "4j", 0.5, 0, 0.4042]], "relaxed_in": "r²SCAN", "starting_structure": "a guess, made by putting other elements into a known structure and scaling its cell"}, "ground_state": {"method": "r²SCAN", "program": "our DFT code", "energy_above_hull_meV_per_atom": 58, "magnetic_order": "ferrimagnetic"}, "notes_on_the_results": {"notes": ["The remaining notes are on the crystal's structure and ground state.", "The crystal's relaxation moved far from the starting structure.", "DFT often gives a metal weak moments that the real one lacks, so this one's may not be real."]}, "run_times": {"this_property": ["Our DFT code, r²SCAN single point with Bader charges (7 atoms, 800 k-points, spin-polarised): 55 s on 16 vCPUs (AMD EPYC)."]}}